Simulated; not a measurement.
{"material": "Cm AlGa₃N₄(010) [wurtzite (11-20)] on Fm-3m Xe(111)", "family": "junctions of semiconductors and insulators", "design": {"substrate": "Xe", "film": "AlGa3N4", "fit": 1}, "method": "One abrupt interface between two stoichiometric slabs in vacuum, at 0 K, with the film strained to the substrate. Indices are on the axes of each space group's standard setting. Each crystal was relaxed beforehand in r²SCAN+rVV10 in VASP. The learned potential PET-MAD ranked its faces and endings, and with D3 chose the arrangement, and but for magnetic metals and some other magnets set the film's thinning and inner displacements and each slab's far face, which DFT holds as they are. r²SCAN+rVV10 in our DFT code (PAW, 480 eV, dipole correction) relaxed up to 6 Å on each side of the interface, and the same atoms of each slab alone, for up to three pairs of endings. The values are those of the pair with the highest work of separation less the cost of its two cuts, which is the potential's less what the bare slabs gain in DFT. Band edges are those of the unstrained bulk crystals in HSE06, plus any spin–orbit shift from r²SCAN in VASP, lined up by the atoms' potentials in each slab's middle, and followed to the interface along any field there.", "check_against_measurements": {"summary": "The valence offsets were compared with published measurements on 103 pairs, whatever face was measured, and the conduction offsets on 40, many of them derived from measured gaps. They were 0.91 and 0.93 eV off (root mean square). Half of the valence offsets were within 0.38 eV, but 19 missed by over 1 eV, and the worst by 3.9 eV. Sorted afterwards, those with a face that is said to be made neutral by a partly filled plane, or with a warning of a field, did no better than predicting no change, and those with a gap of over 6 eV were about 1.2 eV off. The work and the dipole are unchecked. About a fifth of the library was added after this comparison: most of its magnets, ordered alloys and semimetals, every crystal of over 24 atoms, and those with Pr, Nd or a noble gas.", "properties": {"valence offset": {"bar": "missed, with a mean error in a change of 0.92 eV, against a bar of 0.35 and 1.76 for predicting no change", "least_change_taken_as_resolved": "0.95 eV"}, "conduction offset": {"bar": "missed, with a mean error in a change of 0.70 eV, against a bar of 0.35 and 1.42 for predicting no change", "least_change_taken_as_resolved": "0.95 eV"}}}, "known_limit": "Our DFT code often warns that a k-mesh, which is shifted off Γ, lacks the crystal's symmetry. For 107 bulk crystals with that warning, the HSE06 gaps were within 0.1 eV of VASP's. Its effect on the slabs is untested.", "warnings": ["AlGa₃N₄ is a small ordered cell, which stands for a crystal whose mixed atoms are usually disordered. Its gap and band edges may differ from a random one's by a few tenths of an eV.", "Nothing tests how far the two crystals would react in time, or whether this interface could be grown. Other faces, endings or oxygen contents can give very different values."], "substrate": {"formula": "Xe", "space_group": "Fm-3m", "lattice_lengths_A": [6.121, 6.121, 6.121], "face": "(111)", "cells_in_the_ending": 1, "outer_planes_before_relaxing": "Xe, Xe at 3.5 Å", "hse06_gap_eV": 6.97, "r2scan_rvv10_gap_without_spin_orbit_coupling_eV": 6.83, "spin_orbit_coupling_included": true, "bare_ionisation_energy_eV": 7.96, "bare_electron_affinity_eV": 0.99}, "film": {"formula": "AlGa3N4", "space_group": "Cm", "lattice_lengths_A": [11.642, 3.161, 5.475], "face": "(010)", "cells_in_the_ending": 1, "outer_planes_before_relaxing": "AlGa₃N₄, AlGa₃N₄ at 1.6 Å", "on_the_relaxed_bare_face": "each element's outermost atom lies at a depth of 0.0 Å for N, 0.2 Å for Ga and 0.3 Å for Al", "note": "The lattice lengths are the unstrained crystal's, and the bare levels the strained film's.", "hse06_gap_eV": 3.73, "r2scan_rvv10_gap_without_spin_orbit_coupling_eV": 2.87, "spin_orbit_coupling_included": true, "bare_ionisation_energy_eV": 6.7, "bare_electron_affinity_eV": 2.97}, "fit": "2 cells of AlGa₃N₄(010) on 7 of Xe(111), with [102] along [2-31], in 113.6 Å² and 234 atoms; the film is strained by +4.6% and −3.5% in the plane and −0.4% along its normal", "values": {"valence_offset_eV": 1.84, "conduction_offset_eV": -1.39, "work_of_separation_J_per_m2": 0.22, "shortest_distance_across_A": 3.24, "interface_dipole_eV": 0.58, "alignment": "straddling (type I), with the lower conduction edge in AlGa₃N₄ and the higher valence edge in AlGa₃N₄"}, "standard_errors": {}, "definitions": {"valence_offset_eV": "The film's valence edge less the substrate's.", "conduction_offset_eV": "The film's conduction edge less the substrate's.", "work_of_separation_J_per_m2": "The energy to part the interface into two relaxed slabs, with the film still strained.", "shortest_distance_across_A": "The shortest distance between an atom of the substrate and one of the film.", "interface_dipole_eV": "How far joining raises the film's levels against the substrate's, from where a common vacuum level puts them."}, "search": ["the learned potential PET-MAD, with D3's dispersion, relaxed 32 placings, and has a work of separation of 0.15 J/m² for this one", "AlGa₃N₄ ends, before relaxing and in one cell of its face, in AlGa₃N₄, AlGa₃N₄ at 1.6 Å", "AlGa₃N₄'s indices are on its ordered cell's axes, and its (010) is the (11-20) face of its parent wurtzite"], "other_endings": [], "bonding": "shortest distance across 3.24 Å (Al–Xe, the film's atom first); contacts within 1.17 times their covalent radii and 0.7 Å of both atoms' shortest: none", "structure": {"cell_A": [[-2.164, 11.245, 0.0], [-8.656, -7.497, 0.0], [0.0, 0.0, 51.84]], "symbols": "Xe Xe Xe Xe Xe Xe Xe Xe Xe Xe Xe Xe Xe Xe Xe Xe Xe Xe Xe Xe Xe Xe Xe Xe Xe Xe Xe Xe Xe Xe Xe Xe Xe Xe Xe Xe Xe Xe Xe Xe Xe Xe Ga Ga Ga Al N N N N Ga Ga Ga Al N N N N Ga Ga Ga Al N N N N Ga Ga Ga Al N N N N Ga Ga Ga Al N N N N Ga Ga Ga Al N N N N Ga Ga Ga Al N N N N Ga Ga Ga Al N N N N Ga Ga Ga Al N N N N Ga Ga Ga Al N N N N Ga Ga Ga Al N N N N Ga Ga Ga Al N N N N Ga Ga Ga Al N N N N Ga Ga Ga Al N N N N Ga Ga Ga Al N N N N Ga Ga Ga Al N N N N Ga Ga Ga Al N N N N Ga Ga Ga Al N N N N Ga Ga Ga Al N N N N Ga Ga Ga Al N N N N Ga Ga Ga Al N N N N Ga Ga Ga Al N N N N Ga Ga Ga Al N N N N Ga Ga Ga Al N N N N", "substrate_atoms": 42, "positions_from_the_learned_potential_A": [[-4.34, -2.51, 6.65], [-6.5, -1.25, 10.26], [-8.66, -0.0, 13.87], [-4.33, -2.5, 17.4], [-6.46, -1.31, 21.06], [-6.42, -3.87, 24.64], [-6.5, 1.24, 6.65], [-8.67, 2.5, 10.26], [-2.16, 11.24, 13.87], [-6.49, 1.25, 17.4], [-8.63, 2.43, 21.01], [-8.65, -0.13, 24.63], [-2.17, 1.24, 6.65], [-4.34, 2.5, 10.26], [-6.49, 3.75, 13.87], [-2.16, 1.25, 17.4], [-4.34, 2.43, 20.99], [-4.3, -0.0, 24.89], [-4.34, 4.99, 6.65], [-6.5, 6.25, 10.26], [-6.49, -3.75, 13.87], [-4.33, 5.0, 17.4], [-6.47, 6.18, 21.01], [-6.49, 3.68, 24.71], [-8.66, 4.99, 6.65], [-8.67, -5.0, 10.26], [-2.16, 3.75, 13.87], [-8.66, 5.0, 17.4], [-8.62, -5.06, 20.94], [-2.2, 11.15, 24.48], [-8.66, -2.51, 6.65], [-2.18, 6.25, 10.26], [-4.33, 7.5, 13.87], [-8.66, -2.5, 17.4], [-2.14, 6.21, 20.94], [-2.12, 3.67, 24.38], [-2.17, 8.74, 6.65], [-2.18, -1.25, 10.26], [-4.33, 0.0, 13.87], [-2.16, 8.75, 17.4], [-2.17, -1.3, 20.98], [-4.26, 7.4, 24.52], [-3.07, -1.02, 44.94], [-3.57, 1.84, 44.93], [-6.33, 2.71, 44.93], [-2.48, 9.32, 44.91], [-4.42, 0.2, 45.09], [-4.59, 3.33, 45.19], [-3.3, 7.73, 45.13], [-1.32, -0.47, 45.16], [-4.23, 4.41, 43.64], [-4.45, 7.48, 43.63], [-0.99, 0.64, 43.64], [-5.52, -0.01, 43.61], [-9.87, 2.09, 43.58], [-3.54, -2.31, 43.6], [-6.55, -1.62, 43.59], [-6.76, 1.41, 43.6], [-3.16, -1.22, 41.99], [-3.37, 1.87, 41.99], [-6.41, 2.51, 41.99], [-2.28, 9.37, 41.99], [-4.47, 0.22, 42.01], [-4.62, 3.33, 42.03], [-3.32, 7.75, 42.01], [-1.35, -0.45, 42.02], [-4.25, 4.39, 40.44], [-4.45, 7.48, 40.44], [-1.0, 0.63, 40.44], [-5.52, -0.0, 40.44], [-9.87, 2.09, 40.44], [-3.55, -2.3, 40.44], [-6.56, -1.62, 40.44], [-6.77, 1.41, 40.44], [-3.16, -1.23, 38.87], [-3.36, 1.86, 38.87], [-6.41, 2.51, 38.87], [-2.28, 9.37, 38.87], [-4.46, 0.21, 38.87], [-4.63, 3.32, 38.87], [-3.32, 7.75, 38.87], [-1.36, -0.46, 38.87], [-4.25, 4.39, 37.29], [-4.45, 7.48, 37.29], [-1.0, 0.63, 37.29], [-5.52, -0.0, 37.29], [-9.87, 2.09, 37.29], [-3.55, -2.3, 37.29], [-6.56, -1.62, 37.29], [-6.77, 1.41, 37.29], [-3.16, -1.23, 35.72], [-3.36, 1.86, 35.72], [-6.41, 2.51, 35.72], [-2.28, 9.37, 35.72], [-4.46, 0.21, 35.72], [-4.63, 3.32, 35.72], [-3.32, 7.75, 35.72], [-1.36, -0.46, 35.72], [-4.25, 4.39, 34.14], [-4.45, 7.48, 34.14], [-1.0, 0.63, 34.14], [-5.52, -0.0, 34.14], [-9.87, 2.09, 34.14], [-3.55, -2.3, 34.14], [-6.56, -1.62, 34.14], [-6.77, 1.41, 34.14], [-3.17, -1.23, 32.57], [-3.36, 1.87, 32.58], [-6.41, 2.5, 32.57], [-2.28, 9.37, 32.58], [-4.46, 0.22, 32.58], [-4.63, 3.32, 32.57], [-3.31, 7.75, 32.58], [-1.36, -0.47, 32.57], [-4.25, 4.4, 31.03], [-4.44, 7.49, 31.03], [-1.0, 0.64, 31.03], [-5.53, -0.0, 31.03], [-9.88, 2.09, 31.01], [-3.54, -2.29, 30.99], [-6.56, -1.62, 31.0], [-6.77, 1.42, 30.99], [-3.15, -1.22, 29.38], [-3.37, 1.86, 29.39], [-6.4, 2.51, 29.37], [-2.28, 9.36, 29.41], [-4.45, 0.22, 29.44], [-4.63, 3.31, 29.42], [-3.3, 7.75, 29.43], [-1.35, -0.47, 29.42], [-4.15, 4.6, 28.09], [-4.65, 7.47, 28.11], [-0.92, 0.84, 28.1], [-5.72, -0.05, 28.11], [-9.82, 2.08, 27.93], [-3.52, -2.29, 27.82], [-6.54, -1.64, 27.89], [-6.73, 1.4, 27.85], [-7.4, -4.77, 44.94], [-7.89, -1.91, 44.93], [-2.0, 6.46, 44.93], [-6.81, 5.57, 44.91], [-8.74, -3.54, 45.09], [-8.92, -0.41, 45.19], [-7.62, 3.98, 45.13], [-5.65, -4.22, 45.16], [-8.56, 0.66, 43.64], [-8.78, 3.73, 43.63], [-5.31, -3.1, 43.64], [-1.2, 3.74, 43.61], [-5.54, 5.84, 43.58], [-7.87, -6.06, 43.6], [-2.22, 2.13, 43.59], [-2.43, 5.16, 43.6], [-7.49, -4.97, 41.99], [-7.69, -1.88, 41.99], [-2.08, 6.26, 41.99], [-6.61, 5.62, 41.99], [-8.8, -3.53, 42.01], [-8.95, -0.42, 42.03], [-7.65, 4.0, 42.01], [-5.68, -4.2, 42.02], [-8.57, 0.64, 40.44], [-8.77, 3.74, 40.44], [-5.33, -3.12, 40.44], [-1.19, 3.75, 40.44], [-5.55, 5.84, 40.44], [-7.88, -6.05, 40.44], [-2.24, 2.13, 40.44], [-2.44, 5.16, 40.44], [-7.49, -4.98, 38.87], [-7.69, -1.89, 38.87], [-2.09, 6.26, 38.87], [-6.6, 5.62, 38.87], [-8.79, -3.53, 38.87], [-8.96, -0.43, 38.87], [-7.65, 4.0, 38.87], [-5.68, -4.21, 38.87], [-8.57, 0.64, 37.29], [-8.77, 3.74, 37.29], [-5.33, -3.12, 37.29], [-1.19, 3.75, 37.29], [-5.55, 5.84, 37.29], [-7.88, -6.05, 37.29], [-2.24, 2.13, 37.29], [-2.44, 5.16, 37.29], [-7.49, -4.98, 35.72], [-7.69, -1.89, 35.72], [-2.09, 6.26, 35.72], [-6.6, 5.62, 35.72], [-8.79, -3.53, 35.72], [-8.96, -0.43, 35.72], [-7.65, 4.0, 35.72], [-5.68, -4.21, 35.72], [-8.57, 0.64, 34.14], [-8.77, 3.74, 34.14], [-5.33, -3.12, 34.14], [-1.19, 3.75, 34.14], [-5.55, 5.84, 34.14], [-7.88, -6.05, 34.14], [-2.24, 2.13, 34.14], [-2.44, 5.16, 34.14], [-7.5, -4.98, 32.57], [-7.69, -1.88, 32.58], [-2.08, 6.25, 32.57], [-6.6, 5.62, 32.58], [-8.79, -3.53, 32.58], [-8.96, -0.43, 32.57], [-7.64, 4.0, 32.58], [-5.69, -4.22, 32.57], [-8.58, 0.65, 31.03], [-8.77, 3.74, 31.03], [-5.33, -3.11, 31.03], [-1.2, 3.75, 31.03], [-5.55, 5.84, 31.01], [-7.87, -6.04, 30.99], [-2.24, 2.13, 31.0], [-2.44, 5.17, 30.99], [-7.48, -4.96, 29.38], [-7.7, -1.89, 29.39], [-2.07, 6.27, 29.37], [-6.61, 5.61, 29.41], [-8.78, -3.53, 29.44], [-8.95, -0.43, 29.42], [-7.63, 4.01, 29.43], [-5.68, -4.21, 29.42], [-8.48, 0.85, 28.09], [-8.98, 3.72, 28.11], [-5.25, -2.91, 28.09], [-1.4, 3.7, 28.12], [-5.5, 5.83, 27.92], [-7.84, -6.03, 27.82], [-2.22, 2.1, 27.89], [-2.4, 5.15, 27.85]], "relaxed_positions_A": [[-4.34, -2.51, 6.65], [-6.5, -1.25, 10.26], [-8.66, 0.0, 13.87], [-4.33, -2.5, 17.4], [-6.46, -1.32, 21.13], [-6.36, -3.94, 24.79], [-6.5, 1.24, 6.65], [-8.67, 2.5, 10.26], [-2.16, 11.24, 13.87], [-6.49, 1.25, 17.4], [-8.65, 2.43, 21.07], [-8.67, -0.21, 24.83], [-2.17, 1.24, 6.65], [-4.34, 2.5, 10.26], [-6.49, 3.75, 13.87], [-2.16, 1.25, 17.4], [-4.33, 2.43, 21.02], [-4.33, 0.01, 25.11], [-4.34, 4.99, 6.65], [-6.5, 6.25, 10.26], [-6.49, -3.75, 13.87], [-4.33, 5.0, 17.4], [-6.45, 6.17, 21.04], [-6.55, 3.65, 24.81], [-8.66, 4.99, 6.65], [-8.67, -5.0, 10.26], [-2.16, 3.75, 13.87], [-8.66, 5.0, 17.4], [-8.6, -5.04, 20.94], [-2.25, 11.1, 24.51], [-8.66, -2.51, 6.65], [-2.18, 6.25, 10.26], [-4.33, 7.5, 13.87], [-8.66, -2.5, 17.4], [-2.11, 6.22, 20.95], [-2.1, 3.64, 24.38], [-2.17, 8.74, 6.65], [-2.18, -1.25, 10.26], [-4.33, 0.0, 13.87], [-2.16, 8.75, 17.4], [-2.19, -1.31, 21.01], [-4.23, 7.41, 24.56], [-3.07, -1.02, 44.91], [-3.57, 1.85, 44.9], [-6.33, 2.72, 44.91], [-2.48, 9.33, 44.88], [-4.42, 0.21, 45.06], [-4.59, 3.34, 45.17], [-3.3, 7.73, 45.1], [-1.32, -0.47, 45.13], [-4.23, 4.42, 43.61], [-4.45, 7.49, 43.6], [-0.99, 0.65, 43.62], [-5.52, -0.0, 43.58], [-9.87, 2.1, 43.55], [-3.54, -2.3, 43.57], [-6.55, -1.61, 43.56], [-6.76, 1.41, 43.57], [-3.17, -1.22, 41.96], [-3.37, 1.87, 41.96], [-6.41, 2.52, 41.96], [-2.28, 9.38, 41.96], [-4.47, 0.22, 41.98], [-4.62, 3.34, 42.0], [-3.32, 7.75, 41.98], [-1.35, -0.45, 41.99], [-4.25, 4.4, 40.41], [-4.45, 7.49, 40.41], [-1.0, 0.64, 40.41], [-5.52, 0.01, 40.41], [-9.87, 2.09, 40.41], [-3.55, -2.29, 40.41], [-6.56, -1.62, 40.41], [-6.77, 1.42, 40.41], [-3.16, -1.22, 38.84], [-3.36, 1.87, 38.84], [-6.41, 2.51, 38.84], [-2.28, 9.38, 38.84], [-4.46, 0.22, 38.84], [-4.63, 3.33, 38.84], [-3.32, 7.76, 38.84], [-1.36, -0.45, 38.84], [-4.25, 4.4, 37.26], [-4.45, 7.49, 37.27], [-1.0, 0.64, 37.27], [-5.52, 0.01, 37.27], [-9.87, 2.09, 37.27], [-3.55, -2.29, 37.26], [-6.56, -1.62, 37.27], [-6.77, 1.42, 37.27], [-3.16, -1.22, 35.69], [-3.36, 1.87, 35.69], [-6.41, 2.51, 35.69], [-2.28, 9.38, 35.69], [-4.46, 0.22, 35.69], [-4.63, 3.33, 35.69], [-3.32, 7.76, 35.69], [-1.36, -0.45, 35.69], [-4.25, 4.4, 34.12], [-4.45, 7.49, 34.12], [-1.0, 0.64, 34.12], [-5.52, 0.01, 34.12], [-9.87, 2.09, 34.12], [-3.55, -2.29, 34.12], [-6.56, -1.62, 34.12], [-6.77, 1.42, 34.12], [-3.17, -1.23, 32.54], [-3.36, 1.88, 32.54], [-6.41, 2.51, 32.54], [-2.28, 9.37, 32.55], [-4.46, 0.23, 32.55], [-4.63, 3.32, 32.54], [-3.31, 7.75, 32.55], [-1.36, -0.46, 32.55], [-4.25, 4.4, 30.99], [-4.44, 7.5, 30.99], [-1.0, 0.64, 30.99], [-5.53, 0.0, 30.99], [-9.88, 2.1, 30.99], [-3.54, -2.29, 30.96], [-6.56, -1.62, 30.98], [-6.76, 1.42, 30.97], [-3.15, -1.22, 29.34], [-3.37, 1.86, 29.36], [-6.39, 2.51, 29.34], [-2.27, 9.37, 29.37], [-4.45, 0.22, 29.41], [-4.62, 3.31, 29.39], [-3.29, 7.76, 29.39], [-1.35, -0.47, 29.39], [-4.16, 4.59, 28.03], [-4.62, 7.48, 28.04], [-0.92, 0.82, 28.03], [-5.71, -0.04, 28.04], [-9.81, 2.1, 27.9], [-3.52, -2.29, 27.8], [-6.54, -1.64, 27.87], [-6.73, 1.4, 27.83], [-7.4, -4.77, 44.91], [-7.89, -1.9, 44.9], [-2.0, 6.47, 44.91], [-6.81, 5.58, 44.88], [-8.74, -3.54, 45.06], [-8.92, -0.41, 45.17], [-7.62, 3.98, 45.1], [-5.65, -4.22, 45.13], [-8.56, 0.67, 43.61], [-8.78, 3.74, 43.6], [-5.31, -3.1, 43.62], [-1.2, 3.74, 43.58], [-5.54, 5.84, 43.55], [-7.87, -6.05, 43.57], [-2.22, 2.14, 43.56], [-2.43, 5.16, 43.57], [-7.49, -4.97, 41.96], [-7.69, -1.87, 41.96], [-2.08, 6.27, 41.96], [-6.61, 5.63, 41.96], [-8.8, -3.52, 41.98], [-8.95, -0.41, 42.0], [-7.65, 4.01, 41.98], [-5.68, -4.19, 41.99], [-8.57, 0.65, 40.41], [-8.78, 3.74, 40.41], [-5.33, -3.11, 40.41], [-1.19, 3.75, 40.41], [-5.55, 5.84, 40.41], [-7.88, -6.04, 40.41], [-2.24, 2.13, 40.41], [-2.44, 5.17, 40.41], [-7.49, -4.97, 38.84], [-7.69, -1.88, 38.84], [-2.09, 6.26, 38.84], [-6.6, 5.63, 38.84], [-8.79, -3.53, 38.84], [-8.96, -0.42, 38.84], [-7.65, 4.01, 38.84], [-5.68, -4.2, 38.84], [-8.57, 0.65, 37.26], [-8.78, 3.74, 37.27], [-5.33, -3.11, 37.27], [-1.19, 3.75, 37.27], [-5.55, 5.84, 37.27], [-7.88, -6.04, 37.26], [-2.24, 2.13, 37.27], [-2.44, 5.17, 37.27], [-7.49, -4.97, 35.69], [-7.69, -1.88, 35.69], [-2.09, 6.26, 35.69], [-6.6, 5.63, 35.69], [-8.79, -3.53, 35.69], [-8.96, -0.42, 35.69], [-7.65, 4.01, 35.69], [-5.68, -4.2, 35.69], [-8.57, 0.65, 34.12], [-8.78, 3.74, 34.12], [-5.33, -3.11, 34.12], [-1.19, 3.75, 34.12], [-5.55, 5.84, 34.12], [-7.88, -6.04, 34.12], [-2.24, 2.13, 34.12], [-2.44, 5.17, 34.12], [-7.5, -4.97, 32.54], [-7.69, -1.87, 32.54], [-2.08, 6.26, 32.54], [-6.6, 5.63, 32.55], [-8.79, -3.52, 32.55], [-8.96, -0.42, 32.54], [-7.64, 4.01, 32.55], [-5.69, -4.21, 32.55], [-8.58, 0.65, 30.98], [-8.77, 3.75, 30.99], [-5.32, -3.11, 30.99], [-1.2, 3.75, 31.0], [-5.55, 5.85, 30.99], [-7.87, -6.04, 30.96], [-2.23, 2.13, 30.98], [-2.44, 5.17, 30.97], [-7.48, -4.96, 29.35], [-7.69, -1.88, 29.36], [-2.06, 6.27, 29.34], [-6.6, 5.62, 29.38], [-8.78, -3.53, 29.42], [-8.95, -0.43, 29.38], [-7.62, 4.01, 29.39], [-5.68, -4.21, 29.39], [-8.49, 0.84, 28.02], [-8.95, 3.74, 28.04], [-5.25, -2.92, 28.03], [-1.39, 3.7, 28.07], [-5.49, 5.84, 27.91], [-7.84, -6.02, 27.79], [-2.21, 2.1, 27.86], [-2.4, 5.15, 27.83]], "largest_force_eV_per_A": 0.043}, "run_times": ["structure search with the learned potential PET-MAD and D3 (234 atoms): 982 s on 16 vCPUs (AMD EPYC).", "r²SCAN+rVV10 potentials and edges of a bulk crystal in our DFT code, 2 runs (1 to 8 atoms): 4 to 8 s each on 16 vCPUs (AMD EPYC, Intel Xeon).", "HSE06 band edges of a bulk crystal in our DFT code, 2 runs (1 to 8 atoms): 6 to 14 s each on 16 vCPUs (AMD EPYC, Intel Xeon).", "r²SCAN+rVV10 relaxation of a slab in our DFT code, 3 runs (42 to 234 atoms): 22 to 679 s each on 16 vCPUs (AMD EPYC).", "r²SCAN+rVV10 single point of a slab in our DFT code, 3 runs (42 to 234 atoms): 18 to 259 s each on 16 vCPUs (AMD EPYC, Intel Xeon)."]}